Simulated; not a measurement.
{"material": "I4/mcm CuAl₂(211) on P4/nmm BiOF(001)", "family": "metals on semiconductors and insulators", "design": {"substrate": "BiOF", "film": "CuAl2", "fit": 1}, "method": "One abrupt interface between two stoichiometric slabs in vacuum, at 0 K, with the film strained to the substrate. Indices are on the axes of each space group's standard setting. Each crystal was relaxed beforehand in r²SCAN+rVV10 in VASP. The learned potential PET-MAD ranked its faces and endings, and with D3 chose the arrangement, and but for magnetic metals and some other magnets set the film's thinning and inner displacements and each slab's far face, which DFT holds as they are. r²SCAN+rVV10 in our DFT code (PAW, 480 eV, dipole correction) relaxed up to 6 Å on each side of the interface, and the same atoms of each slab alone, for up to three pairs of endings. The values are those of the pair with the highest work of separation less the cost of its two cuts, which is the potential's less what the bare slabs gain in DFT. Band edges are those of the unstrained bulk crystals in HSE06, plus any spin–orbit shift, lined up by the atoms' potentials in each slab's middle, and followed to the interface along any field there. The spin–orbit shifts of BiOF are HSE06's own, on that build. They're how far the whole zone's edges move, against the mean potential, when the coupling is turned on.", "check_against_measurements": {"summary": "The barriers were compared with published measurements on 249 pairs, whatever face was measured and with a pair's two barriers related by its measured gap, and were 0.45 eV off for electrons and 0.53 for holes (root mean square), with the largest misses on wide gaps. Their differences between two substrates under one metal beat predicting none, though for electrons only narrowly without the gaps of over 5 eV, but those between two metals on one substrate didn't: they were 0.44 eV off against 0.38, though 70% of those measured at 0.2 eV or more had the right sign. The works were compared with those of 62 pairs, mostly from liquid drops on ceramics or glass and then raised by 28% (the median by which the solid metals' calculated surface energies exceed their liquids' measured surface tensions), and were 0.76 J/m² too high on average, most of all on nitrides, SiC and diamond, and their differences were worse than predicting none (1.04 against 0.54 J/m²). The dipole is unchecked. Where two metals' barriers were calculated to differ by 0.65 eV or more, the measured difference was typically a third of that, so a ranking of metals is the calculation's, and may not hold in real contacts. The 25 electron barriers that were calculated at 0.6 eV or less, with 1.5 eV or more for holes, were 0.5 eV too low on average. About a fifth of the library was added after this comparison: most of its magnets, ordered alloys and semimetals, every crystal of over 24 atoms, and those with Pr, Nd or a noble gas. Eleven electron barriers with those metals, seven of them Cr's, were then 0.77 eV off, or 0.43 without Cr on BN, which was 2.2 eV too low. Three more were stopped unfinished.", "properties": {"electron barrier": {"bar": "missed, with an error in a change of substrate of 0.63 eV, against a bar of 0.40 and 1.31 for predicting no change", "least_change_taken_as_resolved": "0.65 eV"}, "hole barrier": {"bar": "missed, with an error in a change of substrate of 0.80 eV, against a bar of 0.40 and 1.71 for predicting no change", "least_change_taken_as_resolved": "0.8 eV"}}, "failed": {"a barrier's change between two metals on one substrate": "an error of 0.44 eV, against a bar of 0.40 and 0.38 for predicting no change", "work of separation": "an error in a change of 1.04 J/m², against a bar of 0.45 and 0.54 for predicting no change"}}, "known_limit": "Against measurements of liquid metals on crystals with a gap, this method's works of separation did worse than predicting no change. They are those of ideal, clean faces, and can be many times the measured ones, above all on diamond, SiC and nitrides.", "warnings": ["Nothing tests how far the two crystals would react in time, or whether this interface could be grown. Other faces, endings or oxygen contents can give very different values."], "caution": "Some of these results are doubtful; see the notes after them.", "substrate": {"formula": "BiOF", "space_group": "P4/nmm", "lattice_lengths_A": [3.729, 3.729, 6.179], "face": "(001)", "cells_in_the_ending": 1, "outer_planes_before_relaxing": "F, Bi at 0.8 Å, O₂ at 2.1 Å", "on_the_relaxed_bare_face": "each element's outermost atom lies at a depth of 0.0 Å for F, 0.8 Å for Bi and 2.1 Å for O", "hse06_gap_eV": 4.09, "r2scan_rvv10_gap_without_spin_orbit_coupling_eV": 3.78, "spin_orbit_coupling_included": true, "bare_ionisation_energy_eV": 7.51, "bare_electron_affinity_eV": 3.42}, "film": {"formula": "CuAl2", "space_group": "I4/mcm", "lattice_lengths_A": [5.99, 5.99, 4.791], "face": "(211)", "cells_in_the_ending": 1, "outer_planes_before_relaxing": "CuAl, Al₂ at 0.6 Å, CuAl at 1.1 Å, CuAl at 2.4 Å", "on_the_relaxed_bare_face": "each element's outermost atom lies at a depth of 0.0 Å for Cu and 0.4 Å for Al", "note": "The lattice lengths are the unstrained crystal's, and the bare levels the strained film's.", "bare_work_function_eV": 4.25}, "fit": "3 cells of CuAl₂(211) on 8 of BiOF(001), with [11-3] along [120], in 111.2 Å² and 234 atoms; the film is strained by +2.3% and −1.4% in the plane and −0.2% along its normal", "values": {"electron_barrier_eV": 0.51, "hole_barrier_eV": 3.57, "work_of_separation_J_per_m2": 1.14, "shortest_distance_across_A": 1.77, "interface_dipole_eV": 0.32}, "standard_errors": {}, "definitions": {"electron_barrier_eV": "The substrate's conduction edge less the Fermi level.", "hole_barrier_eV": "The Fermi level less the substrate's valence edge.", "work_of_separation_J_per_m2": "The energy to part the interface into two relaxed slabs, with the film still strained.", "shortest_distance_across_A": "The shortest distance between an atom of the substrate and one of the film.", "interface_dipole_eV": "How far joining raises the film's levels against the substrate's, from where a common vacuum level puts them."}, "search": ["the learned potential PET-MAD, with D3's dispersion, relaxed 32 placings, and has a work of separation of 1.09 J/m² for this one", "BiOF ends, before relaxing and in one cell of its face, in F, Bi at 0.8 Å, O₂ at 2.1 Å", "CuAl₂ ends, before relaxing and in one cell of its face, in CuAl, Al₂ at 0.6 Å, CuAl at 1.1 Å, CuAl at 2.4 Å"], "other_endings": [], "bonding": "shortest distance across 1.77 Å (Al–F, the film's atom first); contacts within 1.17 times their covalent radii and 0.7 Å of both atoms' shortest: Al–F 5.4 per nm² at 1.77–1.82 Å, Cu–F 1.8 per nm² at 2.10–2.13 Å, Al–Bi 2.7 per nm² at 2.62–3.05 Å", "structure": {"cell_A": [[3.729, 7.458, 0.0], [-11.187, 7.458, 0.0], [0.0, 0.0, 43.2]], "symbols": "F Bi O O Bi F F Bi O O Bi F F Bi O O Bi F F Bi O O Bi F F Bi O O Bi F F Bi O O Bi F F Bi O O Bi F F Bi O O Bi F F Bi O O Bi F F Bi O O Bi F F Bi O O Bi F F Bi O O Bi F F Bi O O Bi F F Bi O O Bi F F Bi O O Bi F F Bi O O Bi F F Bi O O Bi F F Bi O O Bi F F Bi O O Bi F F Bi O O Bi F F Bi O O Bi F F Bi O O Bi F F Bi O O Bi F F Bi O O Bi F Cu Al Al Al Al Cu Cu Al Al Al Al Cu Cu Al Al Al Al Cu Cu Al Al Al Al Cu Cu Al Al Al Al Cu Cu Al Al Al Al Cu Cu Al Al Al Al Cu Cu Al Al Al Al Cu Cu Al Al Al Al Cu Cu Al Al Al Al Cu Cu Al Al Al Al Cu Cu Al Al Al Al Cu Cu Al Al Al Al Cu Cu Al Al Al Al Cu Cu Al Al Al Al Cu", "substrate_atoms": 144, "positions_from_the_learned_potential_A": [[-5.46, 7.63, 7.21], [-7.56, 9.2, 8.03], [-7.47, 7.44, 9.34], [-5.61, 9.3, 9.34], [-5.64, 7.4, 10.63], [-7.41, 9.4, 11.5], [-5.59, 7.46, 13.38], [-7.46, 9.32, 14.23], [-7.46, 7.46, 15.53], [-5.59, 9.32, 15.53], [-5.59, 7.46, 16.83], [-7.46, 9.32, 17.68], [-5.6, 7.32, 19.66], [-7.46, 9.41, 20.38], [-7.42, 7.46, 21.81], [-5.57, 9.31, 21.72], [-5.52, 7.46, 23.0], [-7.12, 9.19, 24.09], [-5.46, 11.36, 7.21], [-7.56, 12.93, 8.03], [-7.47, 11.16, 9.34], [-5.61, 13.03, 9.34], [-5.64, 11.13, 10.63], [-7.41, 13.12, 11.5], [-5.59, 11.19, 13.38], [-7.46, 13.05, 14.23], [-7.46, 11.19, 15.53], [-5.59, 13.05, 15.53], [-5.59, 11.19, 16.83], [-7.46, 13.05, 17.68], [-5.77, 11.01, 19.63], [-7.48, 13.11, 20.44], [-7.42, 11.17, 21.79], [-5.59, 13.08, 21.79], [-5.54, 11.17, 22.95], [-7.6, 13.38, 24.16], [-1.73, 3.9, 7.21], [-3.83, 5.47, 8.03], [-3.74, 3.71, 9.34], [-1.88, 5.58, 9.34], [-1.91, 3.67, 10.63], [-3.68, 5.67, 11.5], [-1.86, 3.73, 13.38], [-3.73, 5.59, 14.23], [-3.73, 3.73, 15.53], [-1.86, 5.59, 15.53], [-1.86, 3.73, 16.83], [-3.73, 5.59, 17.68], [-1.86, 3.89, 19.69], [-3.72, 5.59, 20.36], [-3.74, 3.73, 21.72], [-1.85, 5.59, 21.88], [-1.91, 3.7, 23.05], [-4.19, 5.17, 24.31], [-1.73, 7.63, 7.21], [-3.83, 9.2, 8.03], [-3.74, 7.44, 9.34], [-1.88, 9.3, 9.34], [-1.91, 7.4, 10.63], [-3.68, 9.4, 11.5], [-1.86, 7.46, 13.38], [-3.73, 9.32, 14.23], [-3.73, 7.46, 15.53], [-1.86, 9.32, 15.53], [-1.86, 7.46, 16.83], [-3.73, 9.32, 17.68], [-1.84, 7.14, 19.62], [-3.78, 9.31, 20.38], [-3.7, 7.44, 21.69], [-1.87, 9.35, 21.54], [-1.87, 7.54, 23.06], [-3.66, 9.33, 23.66], [-5.46, 3.9, 7.21], [-7.56, 5.47, 8.03], [-3.74, 11.16, 9.34], [-5.61, 5.58, 9.34], [-1.91, 11.13, 10.63], [-7.41, 5.67, 11.5], [-1.86, 11.19, 13.38], [-7.46, 5.59, 14.23], [-3.73, 11.19, 15.53], [-5.59, 5.59, 15.53], [-1.86, 11.19, 16.83], [-7.46, 5.59, 17.68], [-5.62, 4.02, 19.6], [-7.35, 5.67, 20.42], [-3.75, 11.21, 21.63], [-5.59, 5.58, 21.78], [-1.89, 11.1, 22.95], [-7.21, 5.91, 24.16], [-9.19, 7.63, 7.21], [-0.1, 1.75, 8.03], [3.71, 7.44, 9.34], [-9.34, 9.3, 9.34], [-9.37, 7.4, 10.63], [0.05, 1.94, 11.5], [-9.32, 7.46, 13.38], [-0.0, 1.86, 14.23], [0.0, 0.0, 15.53], [-9.32, 9.32, 15.53], [-9.32, 7.46, 16.83], [-0.0, 1.86, 17.68], [-9.53, 7.53, 19.68], [0.03, 1.79, 20.43], [-0.01, 0.02, 21.83], [-9.31, 9.29, 21.82], [-9.29, 7.46, 23.05], [-0.45, 1.7, 24.07], [-9.19, 11.36, 7.21], [-0.1, 5.47, 8.03], [-0.02, 3.71, 9.34], [1.84, 5.58, 9.34], [1.82, 3.67, 10.63], [0.05, 5.67, 11.5], [1.86, 3.73, 13.38], [-0.0, 5.59, 14.23], [-0.0, 3.73, 15.53], [1.86, 5.59, 15.53], [1.86, 3.73, 16.83], [-0.0, 5.59, 17.68], [-9.14, 11.04, 19.69], [-0.11, 5.54, 20.45], [0.01, 3.68, 21.86], [1.86, 5.58, 21.76], [-9.3, 11.16, 23.03], [0.33, 5.21, 24.26], [2.0, 7.63, 7.21], [-0.1, 9.2, 8.03], [-0.02, 7.44, 9.34], [-1.88, 1.85, 9.34], [1.82, 7.4, 10.63], [0.05, 9.4, 11.5], [1.86, 7.46, 13.38], [-0.0, 9.32, 14.23], [-0.0, 7.46, 15.53], [-1.86, 1.86, 15.53], [1.86, 7.46, 16.83], [-0.0, 9.32, 17.68], [2.13, 7.5, 19.66], [0.04, 9.34, 20.41], [-0.02, 7.45, 21.65], [-1.88, 1.86, 21.72], [1.77, 7.47, 23.0], [-0.07, 9.32, 23.65], [-5.25, 10.25, 35.99], [-6.4, 6.13, 35.61], [-4.17, 8.14, 35.43], [-7.77, 10.74, 35.55], [-3.94, 5.05, 35.21], [-6.65, 8.54, 35.01], [-2.93, 6.86, 33.72], [-5.42, 10.21, 33.5], [-6.69, 4.67, 33.19], [-5.44, 7.24, 33.1], [-7.96, 9.2, 32.85], [-4.19, 5.12, 32.61], [-1.72, 10.89, 31.42], [-2.93, 6.82, 31.2], [-5.45, 8.76, 30.91], [-2.98, 3.85, 30.82], [-5.5, 5.78, 30.5], [-7.93, 9.17, 30.32], [-4.27, 7.45, 29.1], [-1.72, 10.86, 28.93], [-3.01, 5.32, 28.53], [-6.74, 7.92, 28.48], [-4.23, 9.78, 28.22], [-5.52, 5.72, 27.91], [-3.01, 11.47, 26.79], [-4.63, 7.54, 26.56], [-6.89, 9.27, 25.95], [-4.2, 4.59, 26.06], [-7.14, 6.28, 25.97], [-4.24, 9.7, 25.7], [0.97, 2.79, 35.99], [-7.64, 13.59, 35.61], [-9.14, 8.14, 35.43], [-1.56, 3.29, 35.55], [-5.19, 12.51, 35.21], [-0.44, 1.08, 35.01], [-7.9, 6.86, 33.72], [0.8, 2.75, 33.5], [-7.93, 12.13, 33.19], [-10.41, 7.24, 33.1], [-1.74, 1.74, 32.85], [-5.43, 12.57, 32.61], [-6.69, 10.89, 31.42], [-7.9, 6.82, 31.2], [-10.43, 8.76, 30.91], [-4.22, 11.31, 30.82], [-6.73, 13.25, 30.52], [-1.74, 1.73, 30.3], [-9.2, 7.49, 29.11], [-6.64, 10.87, 28.93], [-7.95, 5.37, 28.64], [-0.49, 0.52, 28.44], [-9.24, 9.89, 28.34], [-6.73, 13.22, 27.97], [-7.95, 11.45, 26.81], [-9.37, 7.63, 26.61], [-0.6, 1.9, 25.93], [-5.49, 11.64, 26.49], [-7.98, 13.74, 25.92], [-9.42, 9.92, 25.88], [-4.0, 2.79, 35.99], [-1.43, 6.13, 35.61], [0.8, 8.14, 35.43], [-2.8, 10.74, 35.55], [1.03, 5.05, 35.21], [-1.68, 8.54, 35.01], [2.04, 6.86, 33.72], [-0.45, 10.21, 33.5], [-1.72, 4.67, 33.19], [-0.47, 7.24, 33.1], [-2.99, 9.2, 32.85], [0.78, 5.12, 32.61], [-0.47, 3.43, 31.42], [2.04, 6.82, 31.2], [-0.48, 8.76, 30.91], [-9.19, 11.31, 30.82], [-0.51, 5.78, 30.5], [-3.01, 9.16, 30.32], [0.79, 7.48, 29.11], [-0.51, 3.44, 28.87], [1.99, 5.34, 28.56], [-1.74, 7.8, 28.66], [-3.03, 2.39, 28.21], [-0.47, 5.76, 27.92], [-1.77, 4.09, 26.67], [0.86, 7.51, 26.6], [-1.7, 9.42, 26.51], [0.65, 4.66, 26.01], [-1.95, 6.67, 26.13], [-3.14, 2.31, 25.77]], "relaxed_positions_A": [[-5.46, 7.63, 7.21], [-7.56, 9.2, 8.03], [-7.47, 7.44, 9.34], [-5.61, 9.3, 9.34], [-5.64, 7.4, 10.63], [-7.41, 9.4, 11.5], [-5.59, 7.46, 13.38], [-7.46, 9.32, 14.23], [-7.46, 7.46, 15.53], [-5.59, 9.32, 15.53], [-5.59, 7.46, 16.83], [-7.46, 9.32, 17.68], [-6.02, 7.46, 19.49], [-7.56, 9.36, 20.37], [-7.49, 7.49, 21.8], [-5.7, 9.43, 21.7], [-5.49, 7.51, 22.9], [-7.08, 9.19, 24.34], [-5.46, 11.36, 7.21], [-7.56, 12.93, 8.03], [-7.47, 11.16, 9.34], [-5.61, 13.03, 9.34], [-5.64, 11.13, 10.63], [-7.41, 13.12, 11.5], [-5.59, 11.19, 13.38], [-7.46, 13.05, 14.23], [-7.46, 11.19, 15.53], [-5.59, 13.05, 15.53], [-5.59, 11.19, 16.83], [-7.46, 13.05, 17.68], [-5.84, 11.35, 19.56], [-7.54, 13.13, 20.44], [-7.54, 11.25, 21.71], [-5.71, 13.17, 21.76], [-5.67, 11.24, 22.96], [-7.6, 13.42, 24.39], [-1.73, 3.9, 7.21], [-3.83, 5.47, 8.03], [-3.74, 3.71, 9.34], [-1.88, 5.58, 9.34], [-1.91, 3.67, 10.63], [-3.68, 5.67, 11.5], [-1.86, 3.73, 13.38], [-3.73, 5.59, 14.23], [-3.73, 3.73, 15.53], [-1.86, 5.59, 15.53], [-1.86, 3.73, 16.83], [-3.73, 5.59, 17.68], [-1.67, 3.6, 19.54], [-3.77, 5.59, 20.44], [-3.81, 3.74, 21.82], [-1.95, 5.54, 21.62], [-1.96, 3.84, 23.02], [-4.14, 4.78, 24.63], [-1.73, 7.63, 7.21], [-3.83, 9.2, 8.03], [-3.74, 7.44, 9.34], [-1.88, 9.3, 9.34], [-1.91, 7.4, 10.63], [-3.68, 9.4, 11.5], [-1.86, 7.46, 13.38], [-3.73, 9.32, 14.23], [-3.73, 7.46, 15.53], [-1.86, 9.32, 15.53], [-1.86, 7.46, 16.83], [-3.73, 9.32, 17.68], [-1.72, 7.48, 19.5], [-3.81, 9.41, 20.37], [-3.94, 7.51, 21.39], [-2.01, 9.45, 21.54], [-2.48, 7.56, 24.49], [-4.14, 9.73, 23.8], [-5.46, 3.9, 7.21], [-7.56, 5.47, 8.03], [-3.74, 11.16, 9.34], [-5.61, 5.58, 9.34], [-1.91, 11.13, 10.63], [-7.41, 5.67, 11.5], [-1.86, 11.19, 13.38], [-7.46, 5.59, 14.23], [-3.73, 11.19, 15.53], [-5.59, 5.59, 15.53], [-1.86, 11.19, 16.83], [-7.46, 5.59, 17.68], [-5.85, 3.97, 19.5], [-7.47, 5.69, 20.38], [-3.88, 11.31, 21.73], [-5.63, 5.56, 21.77], [-1.99, 11.06, 22.96], [-7.0, 5.87, 24.35], [-9.19, 7.63, 7.21], [-0.1, 1.75, 8.03], [3.71, 7.44, 9.34], [-9.34, 9.3, 9.34], [-9.37, 7.4, 10.63], [0.05, 1.94, 11.5], [-9.32, 7.46, 13.38], [0.0, 1.86, 14.23], [0.0, 0.0, 15.53], [-9.32, 9.32, 15.53], [-9.32, 7.46, 16.83], [0.0, 1.86, 17.68], [-9.36, 7.54, 19.61], [-0.13, 1.93, 20.41], [-0.1, 0.09, 21.84], [-9.34, 9.34, 21.81], [-9.38, 7.51, 22.99], [-0.41, 1.72, 24.25], [-9.19, 11.36, 7.21], [-0.1, 5.47, 8.03], [-0.02, 3.71, 9.34], [1.84, 5.58, 9.34], [1.82, 3.67, 10.63], [0.05, 5.67, 11.5], [1.86, 3.73, 13.38], [0.0, 5.59, 14.23], [0.0, 3.73, 15.53], [1.86, 5.59, 15.53], [1.86, 3.73, 16.83], [0.0, 5.59, 17.68], [-9.25, 11.13, 19.59], [-0.14, 5.68, 20.48], [-0.0, 3.77, 21.85], [1.81, 5.63, 21.83], [-9.35, 11.22, 22.99], [0.44, 5.11, 24.58], [2.0, 7.63, 7.21], [-0.1, 9.2, 8.03], [-0.02, 7.44, 9.34], [-1.88, 1.85, 9.34], [1.82, 7.4, 10.63], [0.05, 9.4, 11.5], [1.86, 7.46, 13.38], [0.0, 9.32, 14.23], [0.0, 7.46, 15.53], [-1.86, 1.86, 15.53], [1.86, 7.46, 16.83], [0.0, 9.32, 17.68], [2.05, 7.65, 19.57], [-0.14, 9.3, 20.45], [0.01, 7.53, 21.64], [-1.91, 1.98, 21.77], [1.66, 7.59, 23.01], [0.36, 9.53, 23.99], [-5.07, 10.06, 36.37], [-6.22, 5.94, 35.99], [-4.0, 7.95, 35.81], [-7.6, 10.55, 35.92], [-3.77, 4.86, 35.58], [-6.48, 8.35, 35.38], [-2.76, 6.66, 34.1], [-5.25, 10.02, 33.88], [-6.52, 4.48, 33.57], [-5.27, 7.05, 33.48], [-7.78, 9.0, 33.22], [-4.02, 4.92, 32.99], [-1.54, 10.69, 31.8], [-2.76, 6.62, 31.58], [-5.28, 8.56, 31.29], [-2.8, 3.66, 31.2], [-5.3, 5.61, 30.81], [-7.76, 8.98, 30.67], [-4.07, 7.31, 29.35], [-1.57, 10.72, 29.23], [-2.87, 5.11, 28.91], [-6.56, 7.82, 28.77], [-4.07, 9.64, 28.47], [-5.34, 5.61, 28.16], [-2.86, 11.33, 27.09], [-4.54, 7.44, 26.74], [-6.77, 9.2, 26.13], [-4.09, 4.34, 26.35], [-6.99, 6.11, 26.12], [-4.14, 9.63, 25.93], [1.14, 2.6, 36.37], [-7.47, 13.4, 35.99], [-8.97, 7.95, 35.81], [-1.39, 3.09, 35.92], [-5.01, 12.32, 35.58], [-0.26, 0.89, 35.38], [-7.73, 6.66, 34.1], [0.97, 2.56, 33.88], [-7.76, 11.94, 33.57], [-10.24, 7.05, 33.48], [-1.57, 1.55, 33.22], [-5.26, 12.38, 32.99], [-6.51, 10.69, 31.8], [-7.73, 6.62, 31.58], [-10.25, 8.56, 31.29], [-4.05, 11.12, 31.2], [-6.53, 13.06, 30.84], [-1.55, 1.53, 30.67], [-9.02, 7.32, 29.42], [-6.47, 10.73, 29.24], [-7.78, 5.17, 28.95], [-0.29, 0.41, 28.75], [-9.02, 9.71, 28.64], [-6.58, 13.1, 28.28], [-7.8, 11.34, 27.08], [-9.18, 7.46, 26.87], [-0.45, 1.79, 26.08], [-5.34, 11.65, 26.68], [-7.86, 13.61, 26.15], [-9.3, 9.79, 26.23], [-3.83, 2.6, 36.37], [-1.25, 5.94, 35.99], [0.97, 7.95, 35.81], [-2.63, 10.55, 35.92], [1.2, 4.86, 35.58], [-1.51, 8.35, 35.38], [2.22, 6.66, 34.1], [-0.27, 10.02, 33.88], [-1.55, 4.48, 33.57], [-0.3, 7.05, 33.48], [-2.81, 9.0, 33.22], [0.95, 4.92, 32.99], [-0.3, 3.24, 31.8], [2.22, 6.62, 31.58], [-0.31, 8.56, 31.29], [-9.02, 11.12, 31.2], [-0.33, 5.6, 30.85], [-2.83, 8.97, 30.65], [0.97, 7.32, 29.46], [-0.32, 3.24, 29.23], [2.19, 5.16, 28.92], [-1.51, 7.78, 28.88], [-2.87, 2.2, 28.51], [-0.25, 5.55, 28.32], [-1.6, 3.84, 27.07], [1.06, 7.34, 26.94], [-1.61, 9.24, 26.6], [0.81, 4.55, 26.26], [-1.74, 6.24, 26.62], [-2.98, 2.12, 26.05]], "largest_force_eV_per_A": 0.056}, "notes_on_the_results": {"warnings": ["The joined cell has rearranged, moving an atom of Bi in BiOF by 1.6 Å, and another search could end elsewhere.", "The crystals have begun to react or mix, and the values include that. These atoms have lost at least half of their shortest bonds to their own crystal, and are bonded to the other: 1 Bi of BiOF (from O to Al).", "The comparison with measurements had no search of the whole zone, and took every spin–orbit shift from r²SCAN, so it doesn't test how the edges of BiOF are found here."]}, "run_times": ["structure search with the learned potential PET-MAD and D3 (234 atoms): 630 s on 16 vCPUs (Intel Xeon).", "r²SCAN+rVV10 potentials and edges of a bulk crystal in our DFT code (6 atoms): 4 s on 16 vCPUs (AMD EPYC).", "HSE06 band edges of a bulk crystal in our DFT code (6 atoms): 6 s on 16 vCPUs (AMD EPYC).", "r²SCAN+rVV10 relaxation of a slab in our DFT code, 3 runs (90 to 234 atoms): 106 to 1,672 s each on 16 vCPUs (Intel Xeon).", "r²SCAN+rVV10 single point of a slab in our DFT code (234 atoms): 400 s on 60 vCPUs (Intel Xeon).", "r²SCAN+rVV10 single point of a slab in our DFT code, 2 runs (90 to 144 atoms): 96 to 476 s each on 16 vCPUs (Intel Xeon).", "HSE06 band edges of BiOF, at listed points and over the zone, in our DFT code (6 atoms): 12 s on 16 vCPUs (AMD EPYC).", "HSE06 band edges of BiOF over the zone, without and with spin–orbit coupling, each started from r²SCAN, in our DFT code (6 atoms): 38 s on 16 vCPUs (Intel Xeon)."]}